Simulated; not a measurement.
{"property": "segregation of a dopant, solute or vacancy to a planar fault", "host": "CdSe", "host_structure": "wurtzite", "fault": "I2 stacking fault on (0 0 0 1)", "guest": "S on a site of Se, neutral", "series": ["Guests on sites of Se at the I2 stacking fault on (0 0 0 1) in wurtzite CdSe"], "definition": "A segregation energy is that of the cell with the guest at a site, less that with it at the reference, 13.7 Å from the fault's middle. A negative one means that the fault binds the guest. The record is for this charge alone, which needn't be the stable one.", "method": "r²SCAN in VASP 6.6.1, with plane waves and PAW, in a fixed periodic cell of 192 sites, in which the faults lie 28 Å apart and the guest 15.1 Å from its images. The learned potential PET-MAD, which knows no charge, relaxed 20 starts, with the guest or its neighbours pushed off each site. r²SCAN relaxed every atom, from each ideal site, shaken and without symmetry. It took the PAW files Se, Cd and S, and our own optimiser moved the atoms. Any Bader charges are critic2's, on VASP's grid, and any moments are within the PAW spheres. The plane waves had a cutoff of 350 eV, with Gaussian smearing of 0.01 eV, and energies are taken to zero width. The k-mesh was 2×2×1, shifted off Γ. Each final structure was run with and without spin, unless it had closed shells and a gap of over 0.4 eV, and the lower state kept. HSE06 and PBEsol repeated the main sites as single points on r²SCAN's structures, at 350 and 350 eV. The structures were scaled by 0.992 for PBEsol, which brings the pure host to that functional's own volume. HSE06 began from r²SCAN's spin, at the one k-point (¼, ¼, ¼) and with a coarser grid for the orbitals, and its energies add r²SCAN's change from those to its own mesh and grid. There is no spin–orbit coupling, and no vibration or temperature. Neighbours are listed out to 3.24 Å, or to 1.22 times the nearest one's distance if that is more. The clean fault's and the perfect crystal's values are from smaller cells, with their own meshes and cutoffs.", "known_errors": "No segregation energy has been checked against a measurement. Wider or longer cells moved ten guests' energies by 0.003 eV (3%) on average, and at most by 0.019. A search with about three times the starts, and harder shakes, changed one of 32 cases drawn at random by over 0.01 eV: an interstitial H, by 0.08. None of those guests had a lone pair. Any checks and tests that are quoted were made in another program, our DFT code, on like cells. On 33 cases in semiconductors, the two programs' segregation energies differed on average by 0.005 eV (2%) in r²SCAN and 0.004 (2%) in HSE06, and at most by 0.04 of 1.5 eV.", "segregation_energy_on_the_site_nearest_the_fault's_middle_eV": {"r2SCAN": 0.006, "HSE06": 0.007, "PBEsol": 0.005}, "agreement": "Every method is within 0.01 of zero.", "lowest_site_near_the_fault": {"height_ang": -3.98, "segregation_energy_eV": {"r2SCAN": 0.001, "HSE06": 0.002, "PBEsol": 0.001}}, "sites": [{"height_ang": -0.44, "segregation_energy_eV": {"r2SCAN": 0.006, "HSE06": 0.007, "PBEsol": 0.005}, "r2SCAN": {"without_the_guest": {"stacking": "cubic", "neighbours_ang": "4 Cd at 2.660"}, "neighbours_ang": "4 Cd at 2.570", "move_off_the_site_ang": 0.01, "bader_charge_e": -0.9, "gap_on_a_mesh_that_misses_the_band_edges_eV": 1.76}}, {"height_ang": 3.1, "segregation_energy_eV": {"r2SCAN": 0.005, "HSE06": 0.006, "PBEsol": 0.005}, "r2SCAN": {"without_the_guest": {"stacking": "cubic", "neighbours_ang": "4 Cd at 2.662"}, "neighbours_ang": "4 Cd at 2.570", "move_off_the_site_ang": 0.0, "bader_charge_e": -0.9, "gap_on_a_mesh_that_misses_the_band_edges_eV": 1.76}}, {"height_ang": -3.98, "segregation_energy_eV": {"r2SCAN": 0.001, "HSE06": 0.002, "PBEsol": 0.001}, "r2SCAN": {"without_the_guest": {"stacking": "hexagonal", "neighbours_ang": "3 Cd at 2.658, 1 Cd at 2.664"}, "neighbours_ang": "4 Cd at 2.568", "move_off_the_site_ang": 0.01, "bader_charge_e": -0.9, "gap_on_a_mesh_that_misses_the_band_edges_eV": 1.77}}, {"height_ang": -11.07, "segregation_energy_eV": {"r2SCAN": 0.0}, "r2SCAN": {"without_the_guest": {"stacking": "hexagonal", "neighbours_ang": "4 Cd at 2.661"}, "neighbours_ang": "4 Cd at 2.570", "move_off_the_site_ang": 0.01, "bader_charge_e": -0.9, "gap_on_a_mesh_that_misses_the_band_edges_eV": 1.77}}, {"height_ang": 13.74, "role": "the reference", "stands_at_eV": 0.0, "r2SCAN": {"without_the_guest": {"stacking": "hexagonal", "neighbours_ang": "4 Cd at 2.661"}, "neighbours_ang": "4 Cd at 2.570", "move_off_the_site_ang": 0.01, "bader_charge_e": -0.9, "gap_on_a_mesh_that_misses_the_band_edges_eV": 1.77}}], "change_in_the_fault's_energy_for_each_percent_of_those_sites_mJ_per_m2": {"about": "It's an estimate for dilute guests spread at random, with no segregation. One part sums the energies on the 3 atomic planes of Se nearest the fault, and is uncertain by about 0.1, from the reference alone. The other is from the fault's own stress, as each per cent changes the lattice by −0.044%, taken as alike along all axes.", "r2SCAN": 0.1, "its_parts": {"from_the_sites": 0.1, "from_the_lattice": 0.0}}, "relaxation_volume_at_the_reference_from_the_cell's_pressure_r2SCAN_ang3": -7.6, "clean_fault_r2SCAN": {"energy_mJ_per_m2": 1.7, "expansion_along_the_normal_ang": 0.0, "volume_for_each_site_ang3": 29.0}, "perfect_crystal_r2SCAN": {"space_group": "P6_3mc (186)", "unstrained_cell_to_which_the_indices_refer": {"a_ang": 4.347, "b_ang": 4.347, "c_ang": 7.089, "alpha": 90.0, "beta": 90.0, "gamma": 120.0}, "bulk_modulus_at_fixed_shape_and_sites_GPa": 52, "unstrained_gap_on_its_own_denser_mesh_eV": 1.08}, "structures_r2SCAN": {"about": "The atoms are those nearest the guest, in Å from it, with z along the fault's normal.", "cell_ang": [[13.04, -7.529, 0.0], [0.0, 15.057, 0.0], [-2.173, -1.255, 28.355]], "at_a_height_of_-0.44_ang": ["S 0.000 0.000 0.000", "Cd 0.001 0.000 -2.570", "Cd 2.103 1.211 0.844", "Cd 0.002 -2.427 0.845", "Cd -2.101 1.214 0.846", "Se 2.162 1.247 3.510", "Se 0.003 -2.493 3.512", "Se -2.157 1.247 3.513", "Se -2.155 -1.246 -3.516", "Se 0.001 2.490 -3.516", "Se 2.158 -1.246 -3.516", "Se -4.318 0.000 -0.002", "Se -2.156 -3.743 -0.003", "Se -2.158 3.741 -0.002", "Se 2.164 3.739 -0.003", "Se 2.161 -3.742 -0.002", "Se 4.322 0.000 -0.003"], "at_the_reference": ["S 0.000 0.000 0.000", "Cd 2.099 -1.213 0.846", "Cd -0.001 2.426 0.845", "Cd -2.102 -1.213 0.845", "Cd 0.001 0.003 -2.571", "Se 2.154 -1.244 3.515", "Se -2.162 -1.245 3.513", "Se -0.004 2.494 3.514", "Se -2.156 -1.243 -3.519", "Se 2.158 -1.243 -3.519", "Se 0.001 2.494 -3.519", "Se 4.318 0.000 -0.003", "Se 2.158 -3.740 -0.003", "Se 2.159 3.740 -0.003", "Se -2.161 -3.741 -0.003", "Se -4.320 0.000 -0.002", "Se -2.161 3.741 -0.003", "Cd -0.004 0.002 4.444"]}, "run_times": ["r²SCAN relaxation of the perfect crystal, in VASP (4 atoms): 225 s on 16 vCPUs (AMD EPYC).", "r²SCAN relaxation of a fault, with single points of it and of the perfect crystal, in VASP (16 atoms): 248 s on 32 vCPUs (AMD EPYC).", "a search of a guest's sites and forms on the learned potential PET-MAD (192 atoms): 75 s on 16 vCPUs (AMD EPYC).", "r²SCAN runs of the wide cell without a guest, in VASP, 2 runs (192 atoms): 2,182 to 6,526 s each on 32 vCPUs (AMD EPYC).", "r²SCAN relaxation and single point of a guest at one site, in VASP, 5 runs (192 atoms): 4,246 to 9,484 s each on 32 vCPUs (AMD EPYC, Intel Xeon).", "HSE06 single points on r²SCAN's structures, in VASP, 4 runs (192 atoms): 8,257 to 13,032 s each on 32 vCPUs (AMD EPYC, Intel Xeon).", "PBEsol search for the perfect crystal's volume, in VASP (4 atoms): 29 s on 16 vCPUs (Intel Xeon).", "PBEsol single points on r²SCAN's structures, in VASP, 4 runs (192 atoms): 797 to 1,161 s each on 32 vCPUs (AMD EPYC)."]}